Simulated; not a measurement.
{"series": "Adsorption of the radicals CH3, NH2, OH and F on amorphous Ta₂O₅ with 4.7 OH per nm²", "what_changes": "the element", "about": "These values are gathered from the members' own records, and the series may have further members that aren't given here. A pair of members is compared in the methods that have both. The methods disagree on it if two put it in opposite orders, each by more than any stated margin, and it's otherwise too close to tell if one is within that margin. Signs are counted likewise. A percentage is null where the mean size is within the margin. Agreement between methods doesn't show that they're right.", "quantities": [{"quantity": "adsorption energy, in eV", "methods_and_checks": ["Plane-wave PAW DFT, with one adsorbate in a periodic slab's cell. A learned potential proposed the poses, r²SCAN+rVV10 relaxed the best, and the other functionals took its lowest structure, which they relaxed again on metals and left as it was elsewhere, so another form may be lower in them. Each value is for the lowest structure found in which the adsorbate stays whole, counted from the clean slab and the free adsorbate, and is negative for binding. A member that reacted in every start, or in effect in its lowest structure, is missing. Reactions weren't searched for and no barrier was calculated, so a member with no remark on a lower product may be only metastable too. Members can also differ in their cell, as each one's coverage shows, and unlike surfaces in their slab's thickness and in how fully they're ended."], "members": [{"member": "NH2", "note": "0.8 per nm²; N bonded to the surface's Ta at 2.28 Å, hydrogen-bonded, reaching below the outermost atoms; counted from a metastable form of the clean slab; the search also met a lower product of a reaction, at -0.98 eV in r²SCAN+rVV10; its class is unchecked against measurements", "r²SCAN+rVV10": -0.95, "rev-vdW-DF2": -0.95, "RPBE-D3": -0.9, "HSE06-D3": -0.83, "ωB97M-V": -0.85}, {"member": "OH", "note": "0.8 per nm²; O bonded to the surface's Ta at 1.91 Å; counted from a metastable form of the clean slab; the search also met a lower product of a reaction, at -1.31 eV in r²SCAN+rVV10; its class is unchecked against measurements", "r²SCAN+rVV10": -1.27, "rev-vdW-DF2": -1.45, "RPBE-D3": -1.31, "HSE06-D3": -1.0, "ωB97M-V": -0.97}, {"member": "F", "note": "0.8 per nm²; F bonded to the surface's Ta at 1.91 Å; counted from a metastable form of the clean slab; its class is unchecked against measurements", "r²SCAN+rVV10": -2.49, "rev-vdW-DF2": -2.71, "RPBE-D3": -2.51, "HSE06-D3": -2.1, "ωB97M-V": -2.07}], "agreement": {"margin": 0.05, "all methods": {"on_each_member's_sign": {"agree": 3, "disagree": 0}, "on_each_pair's_order": {"agree": 3, "disagree": 0}}, "rev-vdW-DF2 against r²SCAN+rVV10": {"on_each_member's_sign": {"agree": 3, "disagree": 0}, "on_each_pair's_order": {"agree": 3, "disagree": 0}, "mean_difference": -0.133, "mean_absolute_difference_as_percent_of_the_mean_size": 8.5, "mean_absolute_difference_in_changes_between_members_as_percent_of_their_mean_size": 14.3}, "RPBE-D3 against r²SCAN+rVV10": {"on_each_member's_sign": {"agree": 3, "disagree": 0}, "on_each_pair's_order": {"agree": 3, "disagree": 0}, "mean_difference": -0.00333, "mean_absolute_difference_as_percent_of_the_mean_size": 2.3, "mean_absolute_difference_in_changes_between_members_as_percent_of_their_mean_size": 5.8}, "HSE06-D3 against r²SCAN+rVV10": {"on_each_member's_sign": {"agree": 3, "disagree": 0}, "on_each_pair's_order": {"agree": 3, "disagree": 0}, "mean_difference": 0.26, "mean_absolute_difference_as_percent_of_the_mean_size": 16.6, "mean_absolute_difference_in_changes_between_members_as_percent_of_their_mean_size": 17.5}, "ωB97M-V against r²SCAN+rVV10": {"on_each_member's_sign": {"agree": 3, "disagree": 0}, "on_each_pair's_order": {"agree": 3, "disagree": 0}, "mean_difference": 0.273, "mean_absolute_difference_as_percent_of_the_mean_size": 17.4, "mean_absolute_difference_in_changes_between_members_as_percent_of_their_mean_size": 20.8}}}]}